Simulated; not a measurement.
{"material": "amorphous Si₇₈Sr₂₂ oxide", "family": "silicate, aluminate and oxynitride glasses", "design": {"Al": 0, "Mg": 0, "Sr": 22, "La": 0, "Y": 0, "Sc": 0, "Ta": 0, "Ti": 0, "nitrogen": 0}, "nominal_atomic_percent": {"Si": 28.06, "Sr": 7.91, "O": 64.03}, "method": "One small cell of this glass, which a learned potential quenched from the melt. r²SCAN in the DFT code relaxed the atoms without spin, in a cell whose volume the potential had set, and HSE06 was run on the result. A gap lies between a cell's highest filled and lowest empty levels at Γ, so tail and defect states count. The formation energy is from the elements' crystals and O₂ and N₂ molecules, with no correction. The quench is many orders of magnitude faster than any real melt's, and the glass has no hydrogen or pores, so a deposited film may be denser or lighter. This composition may crystallise or unmix when it is really melted.", "check_against_measurements": "None of these values has been checked against measurements.", "atoms_in_the_cell": {"O": 50, "Si": 22, "Sr": 6}, "shows_crystalline_order": false, "formation_energy_ev_per_atom": -3.015, "r2scan_gap_ev": 4.68, "hse06_gap_ev": 5.753, "relaxation": {"converged": true, "steps": 10, "energy_change_ev": -0.122, "largest_force_left_ev_per_angstrom": 0.025}, "structure_from_the_learned_potential": {"cubic_cell_side_angstrom": 10.588, "positions_angstrom": {"O": [[5.828, 5.566, 9.156], [9.149, 1.862, 3.332], [9.869, 3.363, 9.961], [7.638, 5.322, 1.02], [8.052, 3.491, 7.996], [2.605, 6.354, 7.338], [4.574, 4.946, 6.096], [4.47, 9.594, 6.315], [8.227, 0.516, 7.61], [6.926, 10.133, 5.565], [9.541, 5.525, 8.488], [2.419, 8.922, 7.678], [0.337, 10.218, 9.75], [4.9, 7.954, 8.369], [6.553, 1.782, 2.793], [3.795, 1.867, 2.268], [5.438, 8.23, 4.348], [4.881, 0.29, 4.092], [3.21, 6.714, 4.798], [10.189, 3.94, 2.101], [3.175, 1.37, 10.558], [3.929, 7.031, 10.557], [10.438, 3.358, 4.784], [1.85, 8.48, 0.731], [6.495, 7.66, 10.584], [8.34, 1.445, 0.832], [4.264, 9.593, 0.646], [1.968, 4.488, 5.681], [4.054, 10.484, 8.728], [1.598, 3.071, 0.599], [0.66, 7.406, 8.802], [0.454, 5.519, 0.119], [5.892, 0.967, 10.288], [7.563, 8.52, 7.761], [4.894, 3.005, 4.322], [9.051, 7.271, 10.316], [0.108, 3.426, 7.404], [1.406, 2.231, 2.924], [6.999, 4.351, 5.171], [8.118, 7.623, 2.117], [9.376, 9.388, 6.01], [10.003, 9.291, 1.338], [5.283, 5.667, 3.647], [8.832, 6.752, 5.424], [1.49, 0.345, 1.478], [3.763, 7.658, 2.438], [1.693, 1.835, 6.214], [10.017, 8.365, 3.764], [0.685, 7.639, 6.089], [8.054, 10.145, 2.806]], "Si": [[1.532, 7.576, 7.456], [10.263, 6.459, 9.62], [5.451, 4.449, 4.785], [7.758, 6.868, 0.675], [9.847, 7.98, 5.366], [0.259, 3.955, 0.568], [8.014, 1.143, 2.344], [10.537, 2.76, 3.243], [1.003, 3.224, 6.0], [0.814, 9.76, 0.61], [7.986, 9.727, 6.813], [5.445, 9.709, 5.049], [4.986, 1.715, 3.32], [4.422, 7.081, 3.774], [2.311, 1.781, 1.477], [3.073, 5.605, 5.988], [9.07, 8.892, 2.57], [3.432, 8.225, 0.954], [4.034, 9.169, 7.788], [9.527, 3.885, 8.43], [5.281, 6.97, 9.653], [4.435, 0.354, 10.29]], "Sr": [[8.393, 5.428, 3.446], [6.896, 3.244, 10.283], [8.081, 2.198, 5.896], [8.253, 10.128, 9.856], [7.263, 6.102, 7.213], [1.7, 1.007, 8.43]]}}, "structure_relaxed_by_dft": {"cubic_cell_side_angstrom": 10.588, "positions_angstrom": {"O": [[5.797, 5.489, 9.223], [9.174, 1.802, 3.359], [9.987, 3.312, 9.841], [7.699, 5.319, 1.043], [8.011, 3.502, 8.023], [2.582, 6.29, 7.358], [4.566, 4.949, 6.063], [4.505, 9.522, 6.353], [8.273, 0.541, 7.594], [6.919, 10.18, 5.584], [9.444, 5.549, 8.569], [2.456, 8.856, 7.728], [0.323, 10.22, 9.75], [4.928, 7.854, 8.393], [6.562, 1.751, 2.829], [3.837, 1.832, 2.218], [5.457, 8.273, 4.331], [4.839, 0.33, 4.164], [3.234, 6.799, 4.862], [10.146, 3.823, 2.002], [3.158, 1.324, 10.516], [3.922, 7.013, 0.015], [10.427, 3.444, 4.665], [1.851, 8.495, 0.705], [6.499, 7.607, 0.021], [8.341, 1.46, 0.86], [4.277, 9.583, 0.667], [1.966, 4.528, 5.584], [4.12, 10.418, 8.749], [1.659, 3.087, 0.596], [0.652, 7.372, 8.818], [0.415, 5.498, 0.141], [5.883, 0.976, 10.322], [7.548, 8.554, 7.752], [4.867, 3.049, 4.26], [9.062, 7.327, 10.35], [10.551, 3.625, 7.219], [1.437, 2.238, 2.92], [6.991, 4.372, 5.122], [8.139, 7.619, 2.144], [9.36, 9.396, 5.995], [10.017, 9.316, 1.36], [5.25, 5.717, 3.641], [8.85, 6.742, 5.464], [1.492, 0.349, 1.48], [3.715, 7.699, 2.472], [1.58, 1.909, 6.204], [10.031, 8.334, 3.78], [0.68, 7.654, 6.132], [8.066, 10.129, 2.819]], "Si": [[1.541, 7.537, 7.487], [10.236, 6.462, 9.66], [5.442, 4.479, 4.742], [7.781, 6.863, 0.705], [9.845, 7.983, 5.386], [0.285, 3.91, 0.512], [8.022, 1.124, 2.357], [10.544, 2.714, 3.186], [0.948, 3.306, 5.923], [0.813, 9.772, 0.606], [7.992, 9.751, 6.817], [5.452, 9.73, 5.073], [4.987, 1.714, 3.326], [4.414, 7.137, 3.792], [2.333, 1.765, 1.45], [3.071, 5.619, 5.972], [9.092, 8.888, 2.587], [3.425, 8.233, 0.968], [4.078, 9.097, 7.83], [9.492, 3.924, 8.398], [5.275, 6.899, 9.71], [4.444, 0.338, 10.308]], "Sr": [[8.507, 5.418, 3.462], [6.825, 3.276, 10.302], [8.125, 2.215, 5.905], [8.239, 10.168, 9.843], [7.214, 6.141, 7.227], [1.743, 0.875, 8.334]]}}, "run_times": ["a learned potential's quench at 7 K/ps in LAMMPS, 4 melts to a run, 4 runs (398 to 400 atoms): 2,778 to 3,917 s each on 4 vCPUs (AMD EPYC).", "a learned potential's quench of 6 small cells in LAMMPS (78 atoms): 212 s on 4 vCPUs (AMD EPYC).", "r²SCAN relaxation, 6 runs (78 to 81 atoms): 44 to 106 s each on 16 vCPUs (Intel Xeon).", "r²SCAN single point, 6 runs (78 to 81 atoms): 8 to 13 s each on 16 vCPUs (Intel Xeon).", "HSE06 single point, 6 runs (78 to 81 atoms): 23 to 31 s each on 16 vCPUs (Intel Xeon)."]}